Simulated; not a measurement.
{"material": "P4₂/nmc HfO₂(101) on Pmn2₁ Cu₃AsS₄(010)", "family": "junctions of semiconductors and insulators", "design": {"substrate": "Cu3AsS4", "film": "HfO2 P4_2/nmc", "fit": 1}, "method": "One abrupt interface between two stoichiometric slabs in vacuum, at 0 K, with the film strained to the substrate. Indices are on the axes of each space group's standard setting. Each crystal was relaxed beforehand in r²SCAN+rVV10 in VASP. The learned potential PET-MAD ranked its faces and endings, and with D3 chose the arrangement, and but for magnetic metals and some other magnets set the film's thinning and inner displacements and each slab's far face, which DFT holds as they are. r²SCAN+rVV10 in our DFT code (PAW, 480 eV, dipole correction) relaxed up to 6 Å on each side of the interface, and the same atoms of each slab alone, for up to three pairs of endings. The values are those of the pair with the highest work of separation less the cost of its two cuts, which is the potential's less what the bare slabs gain in DFT. Band edges are those of the unstrained bulk crystals in HSE06, plus any spin–orbit shift from r²SCAN in VASP, lined up by the atoms' potentials in each slab's middle, and followed to the interface along any field there.", "check_against_measurements": {"summary": "The valence offsets were compared with published measurements on 103 pairs, whatever face was measured, and the conduction offsets on 40, many of them derived from measured gaps. They were 0.91 and 0.93 eV off (root mean square). Half of the valence offsets were within 0.38 eV, but 19 missed by over 1 eV, and the worst by 3.9 eV. Sorted afterwards, those with a face that is said to be made neutral by a partly filled plane, or with a warning of a field, did no better than predicting no change, and those with a gap of over 6 eV were about 1.2 eV off. The work and the dipole are unchecked. About a fifth of the library was added after this comparison: most of its magnets, ordered alloys and semimetals, every crystal of over 24 atoms, and those with Pr, Nd or a noble gas.", "properties": {"valence offset": {"bar": "missed, with a mean error in a change of 0.92 eV, against a bar of 0.35 and 1.76 for predicting no change", "least_change_taken_as_resolved": "0.95 eV"}, "conduction offset": {"bar": "missed, with a mean error in a change of 0.70 eV, against a bar of 0.35 and 1.42 for predicting no change", "least_change_taken_as_resolved": "0.95 eV"}}}, "warnings": ["Nothing tests how far the two crystals would react in time, or whether this interface could be grown. Other faces, endings or oxygen contents can give very different values."], "substrate": {"formula": "Cu3AsS4", "space_group": "Pmn2_1", "lattice_lengths_A": [7.335, 6.383, 6.107], "face": "(010)", "cells_in_the_ending": 1, "outer_planes_before_relaxing": "Cu₂S₂, CuAsS₂ at 1.1 Å", "on_the_relaxed_bare_face": "each element's outermost atom lies at a depth of 0.0 Å for S, 0.7 Å for Cu and 1.1 Å for As", "hse06_gap_eV": 0.97, "r2scan_rvv10_gap_without_spin_orbit_coupling_eV": 0.2, "spin_orbit_coupling_included": true, "bare_ionisation_energy_eV": 5.6, "bare_electron_affinity_eV": 4.63}, "film": {"formula": "HfO2", "space_group": "P4_2/nmc", "lattice_lengths_A": [3.564, 3.564, 5.152], "face": "(101)", "cells_in_the_ending": 1, "outer_planes_before_relaxing": "O₂, Hf₂ at 0.9 Å, O₂ at 1.6 Å, O₂ at 3.1 Å", "on_the_relaxed_bare_face": "each element's outermost atom lies at a depth of 0.0 Å for O and 0.9 Å for Hf", "note": "The lattice lengths are the unstrained crystal's, and the bare levels the strained film's.", "hse06_gap_eV": 6.3, "r2scan_rvv10_gap_without_spin_orbit_coupling_eV": 5.16, "spin_orbit_coupling_included": true, "bare_ionisation_energy_eV": 8.31, "bare_electron_affinity_eV": 2.0}, "fit": "2 cells of HfO₂(101) on 1 of Cu₃AsS₄(010), with [10-1] along [001], in 44.8 Å² and 148 atoms; the film is strained by +2.9% and −2.5% in the plane and +0.1% along its normal", "values": {"valence_offset_eV": -2.97, "conduction_offset_eV": 2.37, "work_of_separation_J_per_m2": 0.82, "shortest_distance_across_A": 2.0, "interface_dipole_eV": -0.26, "alignment": "straddling (type I), with the lower conduction edge in Cu₃AsS₄ and the higher valence edge in Cu₃AsS₄"}, "standard_errors": {}, "definitions": {"valence_offset_eV": "The film's valence edge less the substrate's.", "conduction_offset_eV": "The film's conduction edge less the substrate's.", "work_of_separation_J_per_m2": "The energy to part the interface into two relaxed slabs, with the film still strained.", "shortest_distance_across_A": "The shortest distance between an atom of the substrate and one of the film.", "interface_dipole_eV": "How far joining raises the film's levels against the substrate's, from where a common vacuum level puts them."}, "search": ["the learned potential PET-MAD, with D3's dispersion, relaxed 32 placings, and has a work of separation of 0.85 J/m² for this one", "Cu₃AsS₄ ends, before relaxing and in one cell of its face, in Cu₂S₂, CuAsS₂ at 1.1 Å", "HfO₂ ends, before relaxing and in one cell of its face, in O₂, Hf₂ at 0.9 Å, O₂ at 1.6 Å, O₂ at 3.1 Å"], "other_endings": [], "bonding": "shortest distance across 2.00 Å (O–Cu, the film's atom first); contacts within 1.17 times their covalent radii and 0.7 Å of both atoms' shortest: O–Cu 4.5 per nm² at 2.00–2.05 Å, Hf–S 4.5 per nm² at 2.93 Å", "structure": {"cell_A": [[6.107, 0.0, 0.0], [0.0, 7.335, 0.0], [0.0, 0.0, 60.48]], "symbols": "S S Cu Cu S As Cu S S Cu As S Cu Cu S S S S Cu Cu S As Cu S S Cu As S Cu Cu S S S S Cu Cu S As Cu S S Cu As S Cu Cu S S S S Cu Cu S As Cu S S Cu As S Cu Cu S S O O Hf Hf O O O O Hf Hf O O O O Hf Hf O O O O Hf Hf O O O O Hf Hf O O O O Hf Hf O O O O Hf Hf O O O O Hf Hf O O O O Hf Hf O O O O Hf Hf O O O O Hf Hf O O O O Hf Hf O O O O Hf Hf O O O O Hf Hf O O", "substrate_atoms": 64, "positions_from_the_learned_potential_A": [[0.67, 1.86, 7.87], [0.67, 5.47, 7.87], [2.73, 1.77, 8.58], [2.73, 5.55, 8.58], [3.82, 3.66, 8.84], [6.08, 3.66, 8.95], [0.08, 7.33, 9.08], [3.88, 7.33, 9.18], [0.75, 3.67, 11.07], [3.03, 3.67, 11.02], [3.04, 7.33, 11.26], [0.8, 7.33, 11.25], [6.06, 1.87, 12.19], [6.06, 5.47, 12.19], [3.81, 1.86, 12.25], [3.8, 5.47, 12.25], [0.75, 1.84, 14.32], [0.75, 5.5, 14.32], [3.01, 1.82, 14.38], [3.01, 5.51, 14.38], [3.87, 3.67, 15.36], [0.0, 3.67, 15.39], [6.1, 0.0, 15.46], [3.83, 0.0, 15.47], [0.78, 3.67, 17.48], [3.05, 3.67, 17.49], [3.06, 0.0, 17.56], [0.82, 0.0, 17.59], [6.06, 1.85, 18.57], [6.06, 5.49, 18.57], [3.81, 1.83, 18.63], [3.81, 5.51, 18.63], [0.75, 1.84, 20.7], [0.75, 5.5, 20.7], [3.01, 1.82, 20.76], [3.01, 5.51, 20.76], [3.87, 3.67, 21.75], [0.0, 3.67, 21.77], [6.1, 0.0, 21.85], [3.83, 0.0, 21.85], [0.78, 3.67, 23.86], [3.05, 3.67, 23.87], [3.06, 0.0, 23.94], [0.82, 0.0, 23.97], [6.06, 1.85, 24.95], [6.06, 5.49, 24.95], [3.81, 1.83, 25.01], [3.81, 5.51, 25.01], [0.75, 1.86, 27.09], [0.75, 5.49, 27.08], [3.01, 1.8, 27.14], [3.01, 5.52, 27.13], [3.85, 3.66, 28.08], [6.09, 3.68, 28.17], [6.1, 0.01, 28.2], [3.84, 7.33, 28.22], [0.75, 3.67, 30.26], [3.02, 3.64, 30.19], [3.06, 7.32, 30.31], [0.82, 0.02, 30.32], [6.06, 1.79, 31.39], [6.06, 5.5, 31.33], [3.81, 1.82, 31.33], [3.8, 5.46, 31.32], [0.84, 7.04, 52.61], [4.22, 5.57, 52.33], [2.12, 5.74, 51.62], [5.17, 0.08, 51.71], [2.89, 0.15, 51.04], [0.3, 5.28, 50.79], [5.01, 7.16, 49.68], [2.38, 5.63, 49.37], [0.19, 5.6, 48.77], [3.2, 0.15, 48.77], [1.0, 0.07, 48.18], [4.47, 5.41, 47.89], [3.12, 0.01, 46.7], [0.47, 5.52, 46.43], [4.37, 5.52, 45.84], [1.27, 0.02, 45.82], [5.17, 0.01, 45.24], [2.51, 5.52, 44.96], [1.15, 0.01, 43.77], [4.6, 5.52, 43.49], [2.39, 5.52, 42.91], [5.4, 0.02, 42.88], [3.19, 0.01, 42.31], [0.53, 5.52, 42.02], [5.28, 0.01, 40.83], [2.62, 5.52, 40.56], [0.41, 5.52, 39.97], [3.42, 0.02, 39.95], [1.22, 0.01, 39.37], [4.66, 5.52, 39.09], [3.34, 0.08, 37.89], [0.68, 5.47, 37.59], [4.57, 5.4, 37.03], [1.5, 7.28, 37.0], [5.4, 7.25, 36.41], [2.76, 5.72, 36.09], [1.34, 0.28, 34.96], [4.9, 5.39, 34.79], [2.65, 5.42, 34.05], [5.62, 7.15, 34.21], [3.53, 7.28, 33.66], [0.79, 5.73, 33.17], [0.84, 3.37, 52.61], [4.22, 1.91, 52.33], [2.12, 2.07, 51.62], [5.17, 3.75, 51.71], [2.89, 3.82, 51.04], [0.3, 1.61, 50.79], [5.01, 3.49, 49.68], [2.38, 1.96, 49.37], [0.19, 1.93, 48.77], [3.2, 3.82, 48.77], [1.0, 3.74, 48.18], [4.47, 1.74, 47.89], [3.12, 3.68, 46.7], [0.47, 1.85, 46.43], [4.37, 1.85, 45.84], [1.27, 3.68, 45.82], [5.17, 3.68, 45.24], [2.51, 1.85, 44.96], [1.15, 3.68, 43.77], [4.6, 1.85, 43.49], [2.39, 1.85, 42.91], [5.4, 3.68, 42.88], [3.19, 3.68, 42.31], [0.53, 1.85, 42.02], [5.28, 3.68, 40.83], [2.62, 1.85, 40.56], [0.41, 1.85, 39.97], [3.42, 3.68, 39.95], [1.22, 3.68, 39.37], [4.66, 1.85, 39.09], [3.32, 3.78, 37.88], [0.68, 1.79, 37.61], [4.59, 1.72, 37.03], [1.48, 3.6, 37.04], [5.4, 3.57, 36.42], [2.78, 1.98, 36.12], [1.42, 3.87, 35.01], [4.91, 1.74, 34.73], [2.66, 1.79, 34.07], [5.67, 3.51, 34.21], [3.59, 3.63, 33.57], [0.86, 2.24, 33.1]], "relaxed_positions_A": [[0.67, 1.86, 7.87], [0.67, 5.47, 7.87], [2.73, 1.77, 8.58], [2.73, 5.55, 8.58], [3.82, 3.66, 8.84], [6.08, 3.66, 8.95], [0.08, 7.33, 9.08], [3.88, 7.33, 9.18], [0.75, 3.67, 11.07], [3.03, 3.67, 11.02], [3.04, 7.33, 11.26], [0.8, 7.33, 11.25], [6.06, 1.87, 12.19], [6.06, 5.47, 12.19], [3.81, 1.86, 12.25], [3.8, 5.47, 12.25], [0.75, 1.84, 14.32], [0.75, 5.5, 14.32], [3.01, 1.82, 14.38], [3.01, 5.51, 14.38], [3.87, 3.67, 15.36], [0.0, 3.67, 15.39], [6.1, 0.0, 15.46], [3.83, 0.0, 15.47], [0.78, 3.67, 17.48], [3.05, 3.67, 17.49], [3.06, 0.0, 17.56], [0.82, 0.0, 17.59], [6.06, 1.85, 18.57], [6.06, 5.49, 18.57], [3.81, 1.83, 18.63], [3.81, 5.51, 18.63], [0.75, 1.84, 20.7], [0.75, 5.5, 20.7], [3.01, 1.82, 20.76], [3.01, 5.51, 20.76], [3.87, 3.67, 21.75], [0.0, 3.67, 21.77], [6.1, 0.0, 21.85], [3.83, 0.0, 21.85], [0.78, 3.67, 23.86], [3.05, 3.67, 23.87], [3.06, 0.0, 23.94], [0.82, 0.0, 23.97], [6.06, 1.85, 24.95], [6.06, 5.49, 24.95], [3.81, 1.83, 25.01], [3.81, 5.51, 25.01], [0.75, 1.85, 27.09], [0.76, 5.51, 27.08], [3.01, 1.81, 27.14], [3.01, 5.52, 27.14], [3.87, 3.66, 28.09], [6.11, 3.68, 28.16], [6.11, 0.01, 28.21], [3.84, 7.33, 28.24], [0.76, 3.65, 30.26], [3.03, 3.63, 30.19], [3.08, 7.31, 30.33], [0.84, 0.02, 30.32], [6.04, 1.77, 31.4], [6.06, 5.5, 31.32], [3.8, 1.83, 31.37], [3.8, 5.43, 31.35], [0.83, 7.04, 52.61], [4.22, 5.58, 52.32], [2.12, 5.74, 51.62], [5.16, 0.08, 51.71], [2.89, 0.15, 51.03], [0.29, 5.28, 50.78], [5.01, 7.16, 49.68], [2.38, 5.63, 49.36], [0.19, 5.6, 48.76], [3.19, 0.16, 48.77], [0.99, 0.07, 48.17], [4.46, 5.41, 47.89], [3.12, 0.01, 46.7], [0.47, 5.52, 46.42], [4.36, 5.52, 45.84], [1.27, 0.02, 45.81], [5.17, 0.01, 45.24], [2.51, 5.52, 44.96], [1.14, 0.01, 43.76], [4.6, 5.52, 43.49], [2.39, 5.52, 42.9], [5.4, 0.02, 42.88], [3.19, 0.01, 42.3], [0.53, 5.52, 42.02], [5.28, 0.01, 40.83], [2.62, 5.52, 40.55], [0.41, 5.52, 39.97], [3.42, 0.02, 39.94], [1.22, 0.01, 39.37], [4.66, 5.52, 39.08], [3.33, 0.08, 37.89], [0.68, 5.47, 37.6], [4.57, 5.4, 37.02], [1.5, 7.28, 36.98], [5.4, 7.25, 36.42], [2.76, 5.71, 36.09], [1.33, 0.28, 34.96], [4.92, 5.38, 34.8], [2.65, 5.42, 34.04], [5.61, 7.14, 34.19], [3.53, 7.28, 33.69], [0.8, 5.73, 33.17], [0.83, 3.37, 52.61], [4.22, 1.91, 52.32], [2.12, 2.07, 51.62], [5.16, 3.75, 51.71], [2.89, 3.82, 51.03], [0.29, 1.62, 50.78], [5.01, 3.5, 49.68], [2.38, 1.97, 49.36], [0.19, 1.94, 48.76], [3.19, 3.82, 48.77], [0.99, 3.74, 48.17], [4.46, 1.74, 47.89], [3.12, 3.68, 46.7], [0.47, 1.85, 46.42], [4.36, 1.85, 45.84], [1.27, 3.69, 45.81], [5.17, 3.68, 45.24], [2.51, 1.85, 44.96], [1.14, 3.68, 43.76], [4.6, 1.85, 43.49], [2.39, 1.85, 42.9], [5.4, 3.69, 42.88], [3.19, 3.68, 42.3], [0.53, 1.85, 42.02], [5.28, 3.68, 40.83], [2.62, 1.85, 40.55], [0.41, 1.85, 39.97], [3.42, 3.69, 39.94], [1.22, 3.68, 39.37], [4.66, 1.85, 39.08], [3.32, 3.78, 37.88], [0.69, 1.8, 37.61], [4.59, 1.72, 37.02], [1.48, 3.6, 37.03], [5.4, 3.57, 36.43], [2.78, 1.98, 36.12], [1.41, 3.86, 35.01], [4.94, 1.73, 34.74], [2.66, 1.79, 34.06], [5.68, 3.51, 34.2], [3.59, 3.63, 33.61], [0.87, 2.24, 33.1]], "largest_force_eV_per_A": 0.04}, "run_times": ["structure search with the learned potential PET-MAD and D3 (148 atoms): 490 s on 16 vCPUs (AMD EPYC).", "r²SCAN+rVV10 potentials and edges of a bulk crystal in our DFT code, 2 runs (6 to 16 atoms): 4 to 9 s each on 16 vCPUs (AMD EPYC).", "HSE06 band edges of a bulk crystal in our DFT code, 2 runs (6 to 16 atoms): 7 to 26 s each on 16 vCPUs (AMD EPYC, Intel Xeon).", "r²SCAN+rVV10 relaxation of a slab in our DFT code, 3 runs (64 to 148 atoms): 86 to 642 s each on 16 vCPUs (Intel Xeon).", "r²SCAN+rVV10 single point of a slab in our DFT code, 3 runs (64 to 148 atoms): 90 to 429 s each on 16 vCPUs (Intel Xeon)."]}